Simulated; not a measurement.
{"property": "wetting of a surface by a metal: the energies of its first pseudomorphic layers", "metal": "Al", "substrate": "bare WC(0001), ending in W", "series": ["Whole layers on bare WC(0001), ending in W, by the metal", "Whole layers of Al, by the substrate"], "slab": "The slab was cut from the bulk crystal, with 7 atomic layers, and W outermost on both sides. The lowest 3 are held at the bulk's places. Its cell has 7 atoms.", "method": "Plane-wave PAW DFT, with a dipole correction, a 16×16 k-mesh and 0.15 eV of Gaussian smearing, from which the energies are extrapolated to none. r²SCAN+rVV10 (cutoff 450 eV) chose the structures. PBEsol (420 eV), rev-vdW-DF2 (420 eV) and RPBE (420 eV) relaxed those again wherever they give a value, with no wider search. All are on r²SCAN+rVV10's lattice. In the DFT code each final energy had a search for lower electronic states with collinear spins, which doesn't try every magnetic order. There is no spin–orbit, zero-point or thermal term, and no vibrations were calculated. The free atom is in each method's lowest state, which needn't be the real atom's.", "search": "Each layer has one atom in the face's smallest cell. It was relaxed from several symmetric places on each of the lowest stacks so far. Each method then relaxed the best again from a shifted start with no symmetry, while the other places may be saddles. The face's smallest cell allows nothing with a longer period, such as a slightly denser or looser layer, a dislocation, a ripple, or an alloy or antiferromagnetic order within a layer, any of which could lie lower. The clean face is unreconstructed too, which favours wetting where the real one reconstructs.", "definitions": "A layer's energy is the best stack's with it less the best without it, for each atom, over the unstrained bulk metal. If the first is negative, a whole layer is lower than large islands on this bare surface, so the metal wets it in equilibrium. If it's positive, this pseudomorphic layer alone doesn't wet.", "known_errors": "This method missed our own mark against measurements. In r²SCAN+rVV10 the first layer's sign gave the observed growth in 29 of 35 pairs, and wrongly said 'wets' in 1 and 'does not wet' in 5, while guessing that metals alone are wetted gets 29. Most of the latter misses are cobalt's. Real growth needn't be in equilibrium, and no nitride or carbide was among those pairs. On twelve of their own faces, metals' layers, which should be zero, were within 0.04 eV of it (about 1% of their cohesive energies). The smallest cell can hold a layer that isn't stable. ", "layers'_energies_over_the_bulk_metal_eV": {"layer 1": {"r²SCAN+rVV10": -0.81, "PBEsol": -0.8, "rev-vdW-DF2": -0.79, "RPBE": -0.68}, "layer 2": {"r²SCAN+rVV10": -0.27, "PBEsol": -0.26, "rev-vdW-DF2": -0.28, "RPBE": -0.28}, "layer 3": {"r²SCAN+rVV10": -0.01, "PBEsol": -0.02, "rev-vdW-DF2": -0.02, "RPBE": -0.02}}, "agreement_on_the_sign": {"layer 1": "all 4 methods agree", "layer 2": "all 4 methods agree", "layer 3": "too close to tell, as a value is within 0.04 eV of zero"}, "first_layer's_change_of_the_surface_energy_J_per_m2": {"r²SCAN+rVV10": -1.77, "PBEsol": -1.74, "rev-vdW-DF2": -1.73, "RPBE": -1.48}, "first_layer's_binding_against_free_atoms_eV": {"r²SCAN+rVV10": 4.55, "PBEsol": 4.61, "rev-vdW-DF2": 4.14, "RPBE": 3.83}, "free_atom's_unpaired_electrons": {"r²SCAN+rVV10": 1.0, "PBEsol": 1.0, "rev-vdW-DF2": 1.0, "RPBE": 1.0}, "bulk_metal_cohesive_energy_eV": {"r²SCAN+rVV10": 3.74, "PBEsol": 3.81, "rev-vdW-DF2": 3.35, "RPBE": 3.16}, "in_r²SCAN+rVV10": {"surface_cell_ang": [[2.518, 1.454], [-2.518, 1.454]], "bulk_metal": "fcc, with a = 3.990 Å", "principal_strains_of_the_layers_percent": {"against its own fcc (111)": [3.1, 3.1]}, "clean_slab": {"work_function_eV": 5.12}, "with 1 layer": {"neighbours_beneath_from_the_first_layer_up": ["3 W at 2.80 Å, and straight above C at a depth of 3.61 Å"], "top_layer's_other_places_over_this_one_eV": {"3 W at 2.79 Å": 0.03}, "bader_charges_from_the_first_layer_up_e": [0.36], "Hirshfeld_moments_from_the_first_layer_up_muB": [0.22], "work_function_eV": 4.33, "atoms_ang": ["W 0.000 0.000 2.000", "C -0.839 1.454 3.416", "W 0.000 0.000 4.833", "C -0.839 1.454 6.259", "W 0.000 0.000 7.669", "C -0.839 1.454 9.108", "W 0.000 0.000 10.484", "Al 1.678 0.000 12.721"]}, "with 2 layers": {"neighbours_beneath_from_the_first_layer_up": ["3 W at 2.79 Å, and straight above C at a depth of 3.60 Å", "3 Al at 2.87 Å"], "bader_charges_from_the_first_layer_up_e": [0.58, -0.08], "Hirshfeld_moments_from_the_first_layer_up_muB": [0.0, 0.0], "work_function_eV": 4.35, "atoms_ang": ["W 0.000 0.000 2.000", "C -0.839 1.454 3.416", "W 0.000 0.000 4.833", "C -0.839 1.454 6.255", "W 0.000 0.000 7.667", "C -0.839 1.454 9.106", "W 0.000 0.000 10.481", "Al 1.678 0.000 12.711", "Al 3.356 -0.001 15.043"]}, "with 3 layers": {"neighbours_beneath_from_the_first_layer_up": ["3 W at 2.78 Å, and straight above C at a depth of 3.59 Å", "3 Al at 2.83 Å", "3 Al at 2.84 Å, and straight above W at a depth of 6.78 Å"], "bader_charges_from_the_first_layer_up_e": [0.61, -0.08, -0.01], "Hirshfeld_moments_from_the_first_layer_up_muB": [0.0, 0.0, 0.0], "work_function_eV": 4.2, "atoms_ang": ["W 0.000 0.000 2.000", "C -0.839 1.454 3.416", "W 0.000 0.000 4.833", "C -0.839 1.453 6.256", "W 0.000 -0.001 7.666", "C -0.839 1.453 9.108", "W 0.000 -0.001 10.483", "Al 1.679 -0.001 12.697", "Al 3.357 -0.001 14.978", "Al 5.036 -0.001 17.264"]}}, "run_times": ["r²SCAN+rVV10 relaxation of a clean slab (7 atoms): 46 s on 16 vCPUs (AMD EPYC).", "r²SCAN+rVV10 relaxation of whole layers, with the search for lower states, in the DFT code, 22 runs (8 to 10 atoms): 109 to 410 s each on 8 vCPUs (AMD EPYC, Intel Xeon).", "r²SCAN+rVV10 relaxation of whole layers from a shifted start, with no symmetry, in the DFT code, 3 runs (8 to 10 atoms): 33 to 72 s each on 8 vCPUs (AMD EPYC).", "PBEsol relaxation of a clean slab (7 atoms): 4 s on 16 vCPUs (AMD EPYC).", "PBEsol relaxation of whole layers, with the search for lower states, in the DFT code, 3 runs (8 to 10 atoms): 62 to 82 s each on 8 vCPUs (AMD EPYC, Intel Xeon).", "PBEsol relaxation of whole layers from a shifted start, with no symmetry, in the DFT code, 3 runs (8 to 10 atoms): 19 to 27 s each on 8 vCPUs (AMD EPYC).", "rev-vdW-DF2 relaxation of a clean slab (7 atoms): 7 s on 16 vCPUs (AMD EPYC).", "rev-vdW-DF2 relaxation of whole layers, with the search for lower states, in the DFT code, 3 runs (8 to 10 atoms): 56 to 81 s each on 8 vCPUs (AMD EPYC).", "rev-vdW-DF2 relaxation of whole layers from a shifted start, with no symmetry, in the DFT code, 3 runs (8 to 10 atoms): 24 to 33 s each on 8 vCPUs (AMD EPYC).", "RPBE relaxation of a clean slab (7 atoms): 4 s on 16 vCPUs (AMD EPYC).", "RPBE relaxation of whole layers, with the search for lower states, in the DFT code, 3 runs (8 to 10 atoms): 51 to 76 s each on 8 vCPUs (AMD EPYC).", "RPBE relaxation of whole layers from a shifted start, with no symmetry, in the DFT code, 3 runs (8 to 10 atoms): 20 to 26 s each on 8 vCPUs (AMD EPYC).", "r²SCAN+rVV10 single point of a clean slab, with the search for lower states, in the DFT code (7 atoms): 42 s on 16 vCPUs (AMD EPYC).", "r²SCAN+rVV10 states of a free atom in the DFT code (1 atoms): 222 s on 8 vCPUs (AMD EPYC).", "r²SCAN+rVV10 relaxation of a bulk metal in the DFT code (1 atoms): 7 s on 8 vCPUs (AMD EPYC).", "PBEsol single point of a clean slab, with the search for lower states, in the DFT code (7 atoms): 22 s on 16 vCPUs (AMD EPYC).", "PBEsol states of a free atom in the DFT code (1 atoms): 65 s on 8 vCPUs (AMD EPYC).", "PBEsol relaxation of a bulk metal in the DFT code (1 atoms): 5 s on 8 vCPUs (AMD EPYC).", "rev-vdW-DF2 single point of a clean slab, with the search for lower states, in the DFT code (7 atoms): 25 s on 16 vCPUs (AMD EPYC).", "rev-vdW-DF2 states of a free atom in the DFT code (1 atoms): 147 s on 8 vCPUs (AMD EPYC).", "rev-vdW-DF2 relaxation of a bulk metal in the DFT code (1 atoms): 6 s on 8 vCPUs (AMD EPYC).", "RPBE single point of a clean slab, with the search for lower states, in the DFT code (7 atoms): 21 s on 16 vCPUs (AMD EPYC).", "RPBE states of a free atom in the DFT code (1 atoms): 41 s on 8 vCPUs (AMD EPYC).", "RPBE relaxation of a bulk metal in the DFT code (1 atoms): 6 s on 8 vCPUs (AMD EPYC)."]}